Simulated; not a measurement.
{"film": "amorphous Ga–Zn oxide (Ga:Zn = 1:1)", "defect": "an oxygen vacancy", "series": "Oxygen vacancies in amorphous Ga–Zn oxide (Ga:Zn = 1:1), from site to site", "method": "Plane-wave PAW DFT in our DFT code, at the one k-point (¼, ¼, ¼) and at the film's own fixed lattice. r²SCAN found the structures, with the middle of a smooth cutoff at 330 eV in the searches and then at 540 eV. HSE06, DD-PBE0 and HISS are single points at those structures, at 510 eV. DD-PBE0 has 1/ε∞ = 0.306 of exact exchange, by the film's calculated ε∞, and HISS is a double range-separated hybrid. An even number of electrons was relaxed without spin, and then tested for a lower magnetic state in r²SCAN, but in the hybrids only at saddles with a narrow gap. \"HSE06, relaxed\" is no single point, but has each structure converged again in HSE06. At each charge DFT relaxed starting structures about the site, and for a full shell that stayed there a learned potential proposed more. The lowest form at the site was taken, which needn't be the lowest in the cell. Where hops were searched, it then settled, step by step, into any lower minimum that it reaches with its electrons kept, either over less than 0.2 eV or, if that minimum is no hop away, by a way no higher than its lowest hop. Values are for the settled form unless they say otherwise. A vacancy lies at that O site of the perfect film which is left over when all O are matched to those by the least movement, so it can move while trapped electrons stay on some of the same metals. An ionised one often settles at another site, and its main level then includes that move. Annealing, which wasn't done, would let an ionised one find lower sites and the glass close up further about it, and so raise its levels. A hop moves an O or H by over 1.5 Å to another site, or changes what an H is bonded to. It keeps any trapped electrons at every minimum and saddle on its way, and in r²SCAN has a barrier back of at least 0.15 eV. Its barrier is r²SCAN's highest saddle over the start, with no zero-point energy or correction for images. Where it has several, those within 0.1 eV of that one were tested too, and some lower ones, as where its prefactor is large. Its rate adds the waiting time over any of them that lengthens the wait by a quarter or more in some method. An untested one may still be the slowest. A rate is along that one way, and counts no time in any minimum but the start. A hop's end may fall further. A single hop may be undone, so these aren't the activation energies of diffusion. Climbing-image nudged elastic bands (NEBs) ran towards the likeliest neighbouring minima. A saddle was sought at each hump, and any that converged was relaxed down both sides, until saddles, or NEBs with no hump, joined the two ends, or a few rounds had run. The lowest hops found are given, with each sort of end in turn. Rates are from harmonic transition-state theory with quantum modes and no thermal expansion, times Skodje and Truhlar's tunnelling factor for a parabolic barrier. A prefactor is one saddle's rate divided by exp(−barrier/kT), so it includes the zero-point energy, which the barrier leaves out. Every method's rate has r²SCAN's prefactor, in which any other mode within 15 cm⁻¹ of zero counts as 15. The modes are the whole cell's, at the lower cutoff. Structures and charges are r²SCAN's. In, Ga and Zn count as bonded to O within 2.65, 2.35 and 2.5 Å, and to H within 2.45, 2.2 and 2.25. A bond to O is broken or made if it passes that by 0.15 Å on both sides. Coordinates are in Å from the O, the vacant site, the H or the middle of two H.", "film's_making": "The film is modelled by 8 cubic, periodic and stoichiometric cells of 162 atoms, with no surface and no hydrogen of their own. A learned potential cooled each from a melt, at 10 K/ps from 1,900 to 700 K, at no pressure. r²SCAN relaxed the cells to zero pressure, though a cube keeps a shear stress of about 1 GPa, and aged them: it put a vacancy (neutral, and +2) or a proton at each O, or a hydride beside each metal atom, relaxed, undid that and relaxed again, and kept any form that was over 0.04 eV lower with no O–O or metal–metal bond. A wider search can still find lower ones. A sputtered or ALD film isn't made so, and its structure may differ.", "known_errors": "At 34 sites r²SCAN's search was repeated with twice the effort and another seed. Of their 50 lowest barriers, 37 stayed within 0.05 eV. The rest moved by a median of 24%, and three several-fold, mostly as the defect began in another form. At the full cutoff and with opposite finite differences, 12 hops' r²SCAN prefactors moved by 0.08 of a decade (root mean square; 20%), but the harmonic approximation itself wasn't tested. Converged again in cells eight times as large, in r²SCAN at the lower cutoff, 61 barriers moved by 0.10 eV (root mean square; 12% of their mean), and most where the defect rearranges the film widely. Nine more had saddles whose filled level lay over r²SCAN's conduction edge or within 0.3 eV of it, and at least four of those ionised. Even with their electrons kept at the defect, the nine fell by 25% on average (17% in HSE06 at those structures), and two by over 75%. At the same structures, 31 r²SCAN barriers differed in VASP by 0.05 eV (root mean square; 6%). Against the RPA at the same structures, 36 barriers of defects with H were on average 12% lower in r²SCAN, and 7 to 8% in HSE06 and DD-PBE0, while HISS's scattered by 12%. For 24 of bare vacancies, the root mean square difference was 5% in HSE06 and DD-PBE0, 10% in r²SCAN and 14% in HISS. ", "lab_check": "We found no measured barrier or rate that is known to be this defect's, so these values are unchecked. Models of films' anneals and transistors' drift that were built on like calculations have missed their tests against measurements.", "cell": {"atoms": "Ga36 Zn36 O90", "side_Å": 12.64, "film's_density_g/cm³": 5.17}, "site": "cell 4, site 72 (Ga2Zn), an O that was chosen at random, apart from its cell's others", "charges": [{"charge": "+2", "start": {"vacant_O_site_in_the_perfect_film,_which_isn't_the_chosen_one": {"its_metals_(and_how_many_O_each_has)": "Ga at 1.82 Å (4 O), Ga at 1.94 Å (5 O), Zn at 1.96 Å (5 O)", "Bader_charge_e": -1.3, "electron's_potential_energy_over_the_mean_at_O_eV": -0.05}}, "search": "29 relaxations at neighbouring places, 131 NEBs and 125 saddles", "hops": [{"hop": "the vacancy moves", "saddles_on_the_way": 3, "at_the_highest": "a rearrangement on the way", "film's_change": {"furthest_move": "O by 1.90 Å", "move_over_0.5_Å": "6 O, 6 Zn and 2 Ga", "bonds_broken": "1 Ga–O and 7 Zn–O", "bonds_made": "2 Ga–O and 6 Zn–O"}, "saddle": {"its_unstable_mode_moves_most": "Ga", "moving_O's_metals": "Ga at 1.84 Å (4 O), Zn at 1.95 Å (4 O), Zn at 2.06 Å (5 O)", "atoms_within_3.5_Å_of_the_moving_O_xyz": "O 0.00 0.00 0.00; Ga -1.10 1.46 0.18; Zn 0.83 -0.71 1.61; Zn 1.06 0.27 -1.75; Ga -0.95 -2.17 -0.59; O 0.49 -1.76 -1.96; O -2.79 0.93 -0.16; O 2.92 0.21 -0.92; O -2.02 0.02 2.40; O -0.67 3.02 -0.79; O -2.27 -2.19 0.69; O -0.41 0.33 -3.19; O 1.02 0.57 3.02; O 2.79 -0.99 1.41; O -1.05 2.57 1.75; O 0.02 -2.31 2.42; O -2.20 -1.71 -1.90; Ga -1.75 -1.78 2.42", "imaginary_wavenumber_cm⁻¹": 50}, "end": {"metals_about_the_emptied_site": "GaZn3"}, "end_over_the_start_eV": {"r²SCAN": 0.07, "HSE06": 0.08, "DD-PBE0": 0.1, "HISS": 0.2, "HSE06, relaxed": 0.08}, "barrier_eV": {"r²SCAN": 0.25, "HSE06": 0.3, "DD-PBE0": 0.32, "HISS": 0.42, "HSE06, relaxed": 0.3}, "barrier's_range_across_methods": {"eV": 0.17, "percent_of_their_mean": 55}, "zero-point_change_eV": -0.05, "other_saddles_that_slow_it": [{"over_r²SCAN's_highest_eV": {"r²SCAN": -0.03, "HSE06": -0.07, "DD-PBE0": -0.09, "HISS": -0.18}, "imaginary_wavenumber_cm⁻¹": 54, "zero-point_change_eV": -0.01, "prefactor_THz": {"100 °C": 9.4, "250 °C": 9.5, "400 °C": 9.6}}, {"over_r²SCAN's_highest_eV": {"r²SCAN": -0.04, "HSE06": -0.07, "DD-PBE0": -0.1, "HISS": -0.18}, "imaginary_wavenumber_cm⁻¹": 44, "zero-point_change_eV": -0.01, "prefactor_THz": {"100 °C": 4.0, "250 °C": 4.0, "400 °C": 4.0}}], "rates": {"100 °C": {"prefactor_THz": 26.0, "log10_of_the_rate_per_second": {"r²SCAN": 9.5, "HSE06": 9.1, "DD-PBE0": 8.9, "HISS": 7.7, "HSE06, relaxed": 9.1}, "range_in_decades": 1.7}, "250 °C": {"prefactor_THz": 22.0, "log10_of_the_rate_per_second": {"r²SCAN": 10.3, "HSE06": 10.1, "DD-PBE0": 10.0, "HISS": 9.2, "HSE06, relaxed": 10.0}, "range_in_decades": 1.1}, "400 °C": {"prefactor_THz": 20.0, "log10_of_the_rate_per_second": {"r²SCAN": 10.8, "HSE06": 10.6, "DD-PBE0": 10.5, "HISS": 10.0, "HSE06, relaxed": 10.6}, "range_in_decades": 0.7}}, "notes": ["Its rates count the other saddles given too, while the barrier and the prefactor beside them are those of r²SCAN's highest alone. A height over it is from single points at both saddles, as the search left them, with spin tested only at a narrow gap. Relaxed HSE06 takes HSE06's."]}]}, {"charge": "0", "start": {"vacant_O_site_in_the_perfect_film": {"its_metals_(and_how_many_O_each_has)": "Ga at 1.85 Å (4 O), Ga at 1.89 Å (4 O), Zn at 1.97 Å (4 O)", "Bader_charge_e": -1.34, "electron's_potential_energy_over_the_mean_at_O_eV": -0.13}, "trapped_electrons": {"of_the_highest_filled_level": "Ga with 3 O has 17% (and gains 0.62 e), Ga with 3 O has 14% (and gains 0.57 e)", "closest_of_those_metals": "Ga–Ga at 2.71 Å, against 3.65 in the perfect film"}}, "search": "12 relaxations at neighbouring places, 17 NEBs and 19 saddles", "ionising": "It can give electrons to the conduction band. In r²SCAN the lowest such way found has its top 1.16 eV over the start. That is only an upper bound, and has no rate, since the band lies well over its true edge at this k-point. That way is lower than any hop that was found at this charge, so in r²SCAN it would probably ionise first.", "hops": [{"hop": "the vacancy moves", "saddles_on_the_way": 3, "at_the_highest": "a rearrangement on the way", "film's_change": {"furthest_move": "O by 2.26 Å", "move_over_0.5_Å": "1 O, 2 Zn and 1 Ga", "bonds_broken": "7 Zn–O", "bonds_made": "1 Ga–O and 3 Zn–O"}, "saddle": {"its_unstable_mode_moves_most": "O", "moving_O's_metals": "Ga at 1.86 Å (4 O), Zn at 1.93 Å (4 O), Ga at 2.08 Å (4 O), Ga at 2.12 Å (5 O)", "atoms_within_3.5_Å_of_the_moving_O_xyz": "O 0.00 0.00 0.00; Ga -0.86 -1.21 -1.12; Zn 1.30 0.02 1.43; Ga -1.37 -0.42 1.51; Ga -0.66 2.01 -0.17; O -1.75 1.38 1.34; O -2.33 -1.27 0.09; O 1.00 2.53 -0.80; O -1.89 1.74 -1.48; O 0.24 -2.48 -1.91; O 1.29 1.95 2.13; O 3.10 0.50 0.61; O -1.73 -0.76 -2.68; O 1.02 0.10 -3.17; Zn -3.15 0.28 -1.31", "imaginary_wavenumber_cm⁻¹": 166}, "end": {"trapped_electrons": {"in_a_bond_whose_level_is_mixed_with_r²SCAN's_highest_valence_state,_or_lies_under_it": "Ga with 3 O (and gains 0.72 e), Zn with 3 O (and gains 0.32 e)", "closest_of_those_metals": "Ga–Zn at 2.54 Å, against 3.11 in the perfect film"}, "metals_about_the_emptied_site": "GaZn2"}, "end_over_the_start_eV": {"r²SCAN": -0.22, "HSE06": -0.16, "DD-PBE0": -0.08, "HISS": 0.01, "HSE06, relaxed": -0.16}, "barrier_eV": {"r²SCAN": 1.12, "HSE06": 1.31, "DD-PBE0": 1.38, "HISS": 1.47, "HSE06, relaxed": 1.33}, "barrier's_range_across_methods": {"eV": 0.35, "percent_of_their_mean": 26}, "zero-point_change_eV": -0.04, "rates": {"100 °C": {"prefactor_THz": 9.2, "log10_of_the_rate_per_second": {"r²SCAN": -2.2, "HSE06": -4.7, "DD-PBE0": -5.6, "HISS": -6.9, "HSE06, relaxed": -5.1}, "range_in_decades": 4.7}, "250 °C": {"prefactor_THz": 7.8, "log10_of_the_rate_per_second": {"r²SCAN": 2.1, "HSE06": 0.3, "DD-PBE0": -0.4, "HISS": -1.3, "HSE06, relaxed": 0.0}, "range_in_decades": 3.4}, "400 °C": {"prefactor_THz": 7.3, "log10_of_the_rate_per_second": {"r²SCAN": 4.4, "HSE06": 3.1, "DD-PBE0": 2.6, "HISS": 1.8, "HSE06, relaxed": 2.9}, "range_in_decades": 2.6}}, "notes": ["At the saddle, in r²SCAN, HSE06, DD-PBE0, HISS and relaxed HSE06, two electrons are unpaired, though the structure was found without spin.", "At the saddle, the program warns of unconfirmed_state in DD-PBE0."]}]}], "note_on_the_runs": "A run of rough relaxations has up to four, with the time of all and the steps of the longest.", "run_times": ["rough r²SCAN relaxations of a search, in our DFT code, 16 runs (161 atoms): 146 to 843 s each on 4 vCPUs (AMD EPYC, Intel Xeon).", "rough r²SCAN bands, with their saddles and descents, in our DFT code, 111 runs (161 atoms): 131 to 7,725 s each on 4 vCPUs (AMD EPYC, Intel Xeon).", "rough r²SCAN bands, with their saddles and descents, in our DFT code, 32 runs (161 atoms): 70 to 2,108 s each on 8 vCPUs (AMD EPYC, Intel Xeon).", "rough r²SCAN bands, with their saddles and descents, in our DFT code, 5 runs (161 atoms): 19 to 71 s each on one H100.", "r²SCAN saddle search and single point, in our DFT code, 3 runs (161 atoms): 15 to 28 s each on one H100.", "single points in HSE06, DD-PBE0, HISS, with the search for lower states, in our DFT code, 4 runs (161 atoms): 35 to 222 s each on one H100.", "HSE06 saddle search and single point, in our DFT code, 2 runs (161 atoms): 24 to 120 s each on one H100.", "r²SCAN relaxation and single point, in our DFT code, 2 runs (161 atoms): 12 to 14 s each on one H100.", "HSE06 relaxation and single point, in our DFT code, 2 runs (161 atoms): 21 to 24 s each on one H100.", "the whole cell's rough r²SCAN force constants, by finite differences, in our DFT code, 6 runs (161 atoms): 142 to 168 s each on one H100.", "single points in r²SCAN, HSE06, DD-PBE0, HISS, with the search for lower states, in our DFT code, 3 runs (161 atoms): 41 to 50 s each on one H100."]}